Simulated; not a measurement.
{"title": "Ordered monolayers of R–PO(OH)₂ (R = butyl) on bare monoclinic HfO₂(001)", "method": "Plane-wave PAW DFT in VASP 6.6.1, at 0 K with no vibrations. rev-vdW-DF2 relaxed the structures, and r²SCAN+rVV10, optB88-vdW and BEEF-vdW are single points on those. The three vdW-DFs use VASP's recommended PAW datasets at 500 eV, and r²SCAN+rVV10 harder ones at 600 eV. The single points have real-space projectors, a dipole correction and on a metal a finer mesh of k-points than the relaxations. Smearing is Gaussian, of 0.15 eV on a metal and otherwise 0.03, and energies are extrapolated to none. At each density, rigid molecules with extended chains were packed from random starts, the learned potential PET-MAD-S with D3 relaxed and varied the best of those, and DFT relaxed the lowest few. The free molecule is the lowest of up to four conformers, with its chain extended. A second search on the potential began from the lowest arrangements of the heads and their protons that it had found with ethyl tails.", "known_errors": "This kind of calculation missed our marks against measured monolayers, each of which was compared at its measured density, or else at the one with the lowest energy per molecule. For 33 layers the change of work function was off by 0.5 to 0.6 eV (69 to 87%, by the functional), mostly too negative, which is about as poor as guessing one value. Only 8 of those were measured from a clean face, and there rev-vdW-DF2 was off by 0.4 eV (56%). The tilts of 22 were off by 23° (109%), mostly too large. The thicknesses of 13 were off by 18%, and the densities of 18 by 19%, both mostly too small. The energies are unchecked. A second, harder search of 55 random layers found a packing over 0.1 eV lower for 3 of them, by up to 0.3 eV (16%). It moved their changes of work function, which depend strongly on the packing, by about 0.14 eV (12%) on average, and by up to 1.6 eV. Finer k-points moved 16 layers' energies by at most 0.02 eV (0.3% on average). The layer is a perfect crystal with at most three molecules in its cell, on a flat face. So small a cell can space the heads unevenly, which overstates a layer's crowding. A real layer has disordered chains, domains and pinholes, and may rebuild the face, as thiolates do on Cu, Ag and Au by binding adatoms. The search started from the stated form of the head, with acidic protons free to move, so another form may be lower. No barrier to forming the layer, or to its falling apart, was calculated. The energies leave out the entropy that a gas loses on binding, and any solvent, so they don't by themselves say which density forms. ", "face": {"name": "bare monoclinic HfO₂(001)", "made": "The slab was cut from the bulk crystal, with 4 trilayers, of which the lowest is held. Its back is bare and relaxed. It keeps the lattice constants of r²SCAN+rVV10, and was relaxed again in each layer's own cell.", "reference": "In some cells the clean face takes another form, which in rev-vdW-DF2 lowers its energy by 0.26 eV per nm², and changes its work function by +0.32 eV. The energies and changes of work function all count from that form, whose gain per area and vacuum level are from runs in one such cell."}, "molecule": {"formula": "C₄H₁₁O₃P", "smiles": "OP(=O)(O)CCCC", "R": "butyl"}, "equation": "R–PO(OH)₂ → RPO₃H* + H*", "notation": "* marks what is on the face, and a negative energy is downhill from the clean face and the gas. The H* is on one of the face's anions. A tilt is from the face's normal, and the thickness runs from the clean face's highest atom to each molecule's highest, both other than H, and is averaged over the cell's molecules. The change of work function is that of the vacuum level over the face, against that under the slab. It leaves out band bending.", "layers": [{"molecules_per_nm²": 3.79, "area_per_molecule_Å²": 26.4, "molecules_in_the_cell": 1, "k_points": "3×3", "energy_of_the_equation_per_molecule_eV": {"rev-vdW-DF2": -3.59, "r²SCAN+rVV10": -3.95, "optB88-vdW": -3.87, "BEEF-vdW": -2.82}, "energy_per_area_in_rev-vdW-DF2_eV_per_nm²": -13.6, "change_of_work_function_eV": {"rev-vdW-DF2": -1.93, "r²SCAN+rVV10": -1.96, "optB88-vdW": -1.94, "BEEF-vdW": -1.89}, "tilt_of_each_tail_degrees": [38], "thickness_Å": 5.9, "gauche_bonds_within_the_cell's_tails": 0, "each_molecule's_bonds_to_the_face_Å": ["O–Hf 2.18, O–Hf 2.24, O–Hf 2.46"], "packings_relaxed_with_the_potential": 240, "DFT's_other_packings_above_it_eV_per_molecule": [0.02, 0.05, 0.05, 0.34], "notes_on_the_results": {"doubts": ["One of the face's O has moved by 0.8 Å under the layer, and the values include that change of the face."]}}, {"molecules_per_nm²": 2.53, "area_per_molecule_Å²": 39.6, "molecules_in_the_cell": 2, "k_points": "2×3", "energy_of_the_equation_per_molecule_eV": {"rev-vdW-DF2": -3.91, "r²SCAN+rVV10": -4.4, "optB88-vdW": -4.16, "BEEF-vdW": -3.04}, "energy_per_area_in_rev-vdW-DF2_eV_per_nm²": -9.9, "change_of_work_function_eV": {"rev-vdW-DF2": -2.5, "r²SCAN+rVV10": -2.52, "optB88-vdW": -2.51, "BEEF-vdW": -2.43}, "tilt_of_each_tail_degrees": [55, 55], "thickness_Å": 4.8, "gauche_bonds_within_the_cell's_tails": 0, "each_molecule's_bonds_to_the_face_Å": ["O–Hf 2.12, O–Hf 2.17, O–Hf 2.31, O–Hf 2.37", "O–Hf 2.20, O–Hf 2.24, O–Hf 2.27, O–Hf 2.32"], "packings_relaxed_with_the_potential": 460, "DFT's_other_packings_above_it_eV_per_molecule": [0.03], "notes_on_the_results": {"doubts": ["Protons moved as it relaxed. In each cell the molecules have given 4 to the face, where by the equation they give 2. The values are of the relaxed structure.", "One of the face's O has moved by 2.8 Å under the layer, and the values include that change of the face."]}}], "between_the_densities": {"molecules_per_nm²_with_the_lowest_energy_per_molecule": {"rev-vdW-DF2": 2.53, "r²SCAN+rVV10": 2.53, "optB88-vdW": 2.53, "BEEF-vdW": 2.53}, "one_density_is_within_0.05_eV_of_the_lowest_in_every_method": true, "energy_of_each_added_molecule_eV": {"from 2.53 to 3.79 per nm²": {"rev-vdW-DF2": -3.0, "r²SCAN+rVV10": -3.0, "optB88-vdW": -3.3, "BEEF-vdW": -2.4}}, "note": "An added molecule's energy is a small difference between two layers, which magnifies their errors several times."}, "structure_of_one_layer": {"molecules_per_nm²": 3.79, "cell_Å": [[5.089, 0.0, 0.0], [0.0, 5.184, 0.0], [0.0, 0.0, 36.0]], "atoms_Å": ["O 4.04 3.69 1.00 held", "O 1.29 1.03 1.26 held", "Hf 2.81 4.95 1.89 held", "Hf 0.11 2.40 2.10 held", "O 1.55 3.67 2.67 held", "O 3.63 1.30 3.00 held", "O 3.93 3.96 3.58", "O 0.87 1.60 4.00", "Hf 2.47 2.81 4.47", "Hf 4.75 0.22 4.83", "O 1.24 4.18 5.29", "O 3.18 1.30 5.74", "O 3.60 3.85 6.16", "O 0.44 0.98 6.67", "Hf 2.07 4.96 7.11", "Hf 4.31 2.37 7.47", "O 0.84 3.57 7.94", "O 2.76 1.32 8.38", "O 3.19 3.95 8.80", "O 0.01 1.57 9.30", "Hf 1.65 2.74 9.74", "Hf 3.97 0.16 10.15", "O 0.49 4.18 10.63", "O 2.16 0.98 10.87", "O -0.60 1.33 11.92", "P -1.31 2.58 12.46", "O -2.05 3.42 11.36", "O -0.23 3.55 13.11", "C -2.42 2.15 13.80", "C -1.75 1.23 14.84", "C -2.76 0.67 15.85", "C -2.11 -0.28 16.85", "H 0.29 3.94 12.33", "H -3.27 1.64 13.33", "H -2.80 3.08 14.26", "H -0.95 1.77 15.37", "H -1.26 0.39 14.32", "H -3.56 0.14 15.30", "H -3.25 1.50 16.38", "H -2.84 -0.70 17.55", "H -1.61 -1.12 16.33", "H -1.33 0.24 17.44", "H 1.46 0.24 10.88"]}, "run_times": ["rev-vdW-DF2 relaxation of a molecule in VASP, with the learned potential PET-MAD-S choosing the steps, 4 runs (19 atoms): 325 to 1,616 s each on 32 vCPUs (AMD EPYC).", "single points of a molecule in VASP, in rev-vdW-DF2, optB88-vdW, BEEF-vdW (19 atoms): 177 s on 32 vCPUs (Intel Xeon).", "single points of a molecule in VASP, in r²SCAN+rVV10 (19 atoms): 283 s on 32 vCPUs (AMD EPYC).", "search over packings with the learned potential PET-MAD-S and D3, 11 runs (37 to 43 atoms): 171 to 404 s each on 16 vCPUs (AMD EPYC, Intel Xeon).", "rev-vdW-DF2 relaxation in VASP, with the learned potential PET-MAD-S choosing the steps, 7 runs (24 to 43 atoms): 193 to 386 s each on 16 vCPUs (AMD EPYC).", "single points in VASP, in rev-vdW-DF2, optB88-vdW, BEEF-vdW, 2 runs (24 to 43 atoms): 245 to 343 s each on 16 vCPUs (AMD EPYC).", "single points in VASP, in r²SCAN+rVV10, 4 runs (24 to 110 atoms): 297 to 1,397 s each on 32 vCPUs (AMD EPYC, Intel Xeon).", "single points in VASP, in rev-vdW-DF2, with spin (43 atoms): 388 s on 16 vCPUs (AMD EPYC).", "search over packings with the learned potential PET-MAD-S and D3, 11 runs (98 to 110 atoms): 681 to 1,894 s each on 32 vCPUs (AMD EPYC, Intel Xeon).", "rev-vdW-DF2 relaxation in VASP, with the learned potential PET-MAD-S choosing the steps, 4 runs (72 to 110 atoms): 669 to 1,767 s each on 32 vCPUs (AMD EPYC, Intel Xeon).", "single points in VASP, in rev-vdW-DF2, optB88-vdW, BEEF-vdW, 2 runs (72 to 110 atoms): 615 to 678 s each on 32 vCPUs (AMD EPYC).", "single points in VASP, in rev-vdW-DF2, with spin (110 atoms): 1,012 s on 32 vCPUs (AMD EPYC)."]}